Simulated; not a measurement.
{"material": "R-3m LiCoO₂(10-14) on I4/mmm Ba₂ZnN₂(001)", "family": "junctions of semiconductors and insulators", "design": {"substrate": "Ba2ZnN2", "film": "LiCoO2", "fit": 1}, "method": "One abrupt interface between two stoichiometric slabs in vacuum, at 0 K, with the film strained to the substrate. Indices are on the axes of each space group's standard setting. Each crystal was relaxed beforehand in r²SCAN+rVV10 in VASP. The learned potential PET-MAD ranked its faces and endings, and with D3 chose the arrangement, and but for magnetic metals and some other magnets set the film's thinning and inner displacements and each slab's far face, which DFT holds as they are. r²SCAN+rVV10 in our DFT code (PAW, 480 eV, dipole correction) relaxed up to 6 Å on each side of the interface, and the same atoms of each slab alone, for up to three pairs of endings. The values are those of the pair with the highest work of separation less the cost of its two cuts, which is the potential's less what the bare slabs gain in DFT. Band edges are those of the unstrained bulk crystals in HSE06, plus any spin–orbit shift from r²SCAN in VASP, lined up by the atoms' potentials in each slab's middle, and followed to the interface along any field there.", "check_against_measurements": {"summary": "The valence offsets were compared with published measurements on 103 pairs, whatever face was measured, and the conduction offsets on 40, many of them derived from measured gaps. They were 0.91 and 0.93 eV off (root mean square). Half of the valence offsets were within 0.38 eV, but 19 missed by over 1 eV, and the worst by 3.9 eV. Sorted afterwards, those with a face that is said to be made neutral by a partly filled plane, or with a warning of a field, did no better than predicting no change, and those with a gap of over 6 eV were about 1.2 eV off. The work and the dipole are unchecked. About a fifth of the library was added after this comparison: most of its magnets, ordered alloys and semimetals, every crystal of over 24 atoms, and those with Pr, Nd or a noble gas.", "properties": {"valence offset": {"bar": "missed, with a mean error in a change of 0.92 eV, against a bar of 0.35 and 1.76 for predicting no change", "least_change_taken_as_resolved": "0.95 eV"}, "conduction offset": {"bar": "missed, with a mean error in a change of 0.70 eV, against a bar of 0.35 and 1.42 for predicting no change", "least_change_taken_as_resolved": "0.95 eV"}}}, "known_limit": "Our DFT code often warns that a k-mesh, which is shifted off Γ, lacks the crystal's symmetry. For 107 bulk crystals with that warning, the HSE06 gaps were within 0.1 eV of VASP's. Its effect on the slabs is untested.", "warnings": ["LiCoO₂ is taken to have no magnetic order, and so has no spin here, whether or not r²SCAN would give it a moment.", "Nothing tests how far the two crystals would react in time, or whether this interface could be grown. Other faces, endings or oxygen contents can give very different values."], "caution": "Some of these results are doubtful; see the notes after them.", "substrate": {"formula": "Ba2ZnN2", "space_group": "I4/mmm", "lattice_lengths_A": [4.146, 4.146, 12.914], "face": "(001)", "cells_in_the_ending": 1, "outer_planes_before_relaxing": "BaN, Zn at 2.0 Å", "on_the_relaxed_bare_face": "each element's outermost atom lies at a depth of 0.0 Å for Ba, 0.3 Å for N and 2.1 Å for Zn", "hse06_gap_eV": 1.18, "r2scan_rvv10_gap_without_spin_orbit_coupling_eV": 0.67, "spin_orbit_coupling_included": true, "bare_ionisation_energy_eV": 1.69, "bare_electron_affinity_eV": 0.5}, "film": {"formula": "LiCoO2", "space_group": "R-3m", "lattice_lengths_A": [2.803, 2.803, 13.86], "face": "(10-14)", "cells_in_the_ending": 1, "outer_planes_before_relaxing": "LiCoO₂, LiCoO₂ at 2.1 Å", "on_the_relaxed_bare_face": "each element's outermost atom lies at a depth of 0.0 Å for Li, 0.0 Å for O and 0.1 Å for Co", "note": "The lattice lengths are the unstrained crystal's, and the bare levels the strained film's.", "hse06_gap_eV": 4.25, "r2scan_rvv10_gap_without_spin_orbit_coupling_eV": 1.92, "spin_orbit_coupling_included": false, "bare_ionisation_energy_eV": 6.44, "bare_electron_affinity_eV": 2.19}, "fit": "2 cells of LiCoO₂(10-14) on 2 of Ba₂ZnN₂(001), with [20-2-1] along [1-10], in 34.4 Å² and 112 atoms; the film is strained by +4.6% and +3.9% in the plane and −2.6% along its normal", "values": {"valence_offset_eV": -2.06, "conduction_offset_eV": 1.01, "work_of_separation_J_per_m2": 0.99, "shortest_distance_across_A": 2.09, "interface_dipole_eV": 2.7, "alignment": "straddling (type I), with the lower conduction edge in Ba₂ZnN₂ and the higher valence edge in Ba₂ZnN₂"}, "standard_errors": {}, "definitions": {"valence_offset_eV": "The film's valence edge less the substrate's.", "conduction_offset_eV": "The film's conduction edge less the substrate's.", "work_of_separation_J_per_m2": "The energy to part the interface into two relaxed slabs, with the film still strained.", "shortest_distance_across_A": "The shortest distance between an atom of the substrate and one of the film.", "interface_dipole_eV": "How far joining raises the film's levels against the substrate's, from where a common vacuum level puts them."}, "search": ["the learned potential PET-MAD, with D3's dispersion, relaxed 32 placings, and has a work of separation of 0.94 J/m² for this one", "Ba₂ZnN₂ ends, before relaxing and in one cell of its face, in BaN, Zn at 2.0 Å", "LiCoO₂ ends, before relaxing and in one cell of its face, in LiCoO₂, LiCoO₂ at 2.1 Å"], "other_endings": [], "bonding": "shortest distance across 2.09 Å (Co–N, the film's atom first); contacts within 1.17 times their covalent radii and 0.7 Å of both atoms' shortest: Co–N 2.9 per nm² at 2.09 Å, Li–N 2.9 per nm² at 2.19 Å, Co–Ba 2.9 per nm² at 2.61 Å, Li–Ba 2.9 per nm² at 2.67 Å, O–Ba 20.4 per nm² at 2.79–3.22 Å", "structure": {"cell_A": [[4.146, 4.146, 0.0], [-4.146, 4.146, 0.0], [0.0, 0.0, 56.0]], "symbols": "Ba N Zn N Ba Ba N Zn N Ba Ba N Zn N Ba Ba N Zn N Ba Ba N Zn N Ba Ba N Zn N Ba Ba N Zn N Ba Ba N Zn N Ba O Li Co O O Li Co O O Li Co O O Li Co O O Li Co O O Li Co O O Li Co O O Li Co O O Li Co O O Li Co O O Li Co O O Li Co O O Li Co O O Li Co O O Li Co O O Li Co O O Li Co O O Li Co O", "substrate_atoms": 40, "positions_from_the_learned_potential_A": [[-4.14, 4.14, 7.41], [-2.06, 6.22, 7.79], [-2.07, 6.22, 9.6], [2.07, 2.08, 11.42], [4.14, 4.14, 11.56], [2.07, 2.07, 13.99], [4.15, 4.15, 14.17], [0.0, 0.0, 16.0], [0.0, 0.0, 17.82], [2.07, 2.07, 18.0], [0.0, 0.0, 20.45], [2.07, 2.07, 20.63], [2.07, 2.07, 22.46], [2.07, 2.07, 24.28], [4.15, 4.15, 24.46], [2.06, 2.08, 26.93], [-4.1, 4.14, 27.18], [3.99, 4.15, 28.99], [3.59, 4.17, 30.75], [1.86, 2.06, 31.09], [0.01, 4.14, 7.41], [-2.06, 2.07, 7.79], [-2.07, 2.07, 9.6], [-2.08, 2.08, 11.42], [-0.0, 4.14, 11.56], [-2.07, 2.07, 13.99], [-0.0, 4.15, 14.17], [0.0, 4.15, 16.0], [0.0, 4.15, 17.82], [2.07, 6.22, 18.0], [0.0, 4.15, 20.45], [2.07, 6.22, 20.63], [-2.07, 2.07, 22.46], [-2.07, 2.07, 24.28], [-0.0, 4.15, 24.46], [2.06, 6.22, 26.86], [0.15, 4.15, 26.95], [-0.12, 4.16, 28.74], [-0.53, 4.2, 30.46], [1.9, 6.25, 30.64], [1.78, 4.48, 48.57], [-0.34, 4.42, 48.59], [1.62, 6.4, 48.5], [-0.57, 2.13, 48.54], [-2.38, 2.4, 46.7], [1.57, 4.27, 46.65], [-0.45, 2.26, 46.64], [1.49, 2.12, 46.59], [-0.34, 2.36, 44.73], [1.61, 6.38, 44.69], [-0.47, 4.31, 44.69], [1.47, 4.18, 44.66], [-0.35, 4.42, 42.79], [-0.48, 2.22, 42.76], [1.59, 4.3, 42.76], [3.53, 4.17, 42.72], [1.71, 4.41, 40.86], [-0.49, 4.28, 40.82], [1.58, 6.36, 40.82], [-0.63, 2.08, 40.78], [1.7, 6.47, 38.92], [1.57, 4.27, 38.88], [-0.51, 2.2, 38.88], [1.43, 2.07, 38.85], [-0.39, 2.31, 36.98], [1.49, 6.28, 37.01], [-0.52, 4.26, 36.94], [1.42, 4.12, 36.9], [-0.42, 4.36, 35.05], [-0.72, 2.19, 35.05], [1.53, 4.22, 34.98], [3.47, 4.11, 34.87], [1.61, 4.38, 33.06], [-0.39, 4.11, 32.65], [1.51, 6.32, 33.21], [-0.72, 2.02, 32.99], [-0.3, 6.56, 48.57], [1.73, 2.35, 48.59], [3.69, 4.32, 48.5], [-2.65, 4.2, 48.54], [-0.3, 0.33, 46.7], [-0.5, 6.35, 46.65], [-2.52, 4.33, 46.64], [-0.58, 4.2, 46.59], [-2.41, 4.44, 44.73], [3.68, 4.31, 44.69], [1.6, 2.24, 44.69], [-0.6, 6.26, 44.66], [1.72, 2.35, 42.79], [-2.55, 4.3, 42.76], [-0.48, 6.37, 42.76], [1.46, 6.24, 42.72], [-0.36, 6.48, 40.86], [1.58, 2.21, 40.82], [3.65, 4.28, 40.82], [-2.7, 4.16, 40.78], [3.77, 4.4, 38.92], [-0.51, 6.34, 38.88], [-2.58, 4.27, 38.88], [-0.64, 4.14, 38.85], [-2.46, 4.39, 36.98], [3.62, 4.24, 36.91], [1.55, 2.19, 36.95], [-0.66, 6.2, 36.9], [1.68, 2.31, 35.08], [-2.53, 4.08, 35.04], [-0.56, 6.31, 34.99], [1.38, 6.15, 35.05], [-0.41, 6.4, 33.08], [0.99, 1.66, 33.61], [3.57, 4.19, 32.85], [-2.78, 4.07, 33.01]], "relaxed_positions_A": [[-4.14, 4.14, 7.41], [-2.06, 6.22, 7.79], [-2.07, 6.22, 9.6], [2.07, 2.08, 11.42], [4.14, 4.14, 11.56], [2.07, 2.07, 13.99], [4.15, 4.15, 14.17], [0.0, 0.0, 16.0], [0.0, 0.0, 17.82], [2.07, 2.07, 18.0], [0.0, 0.0, 20.45], [2.07, 2.07, 20.63], [2.07, 2.07, 22.46], [2.07, 2.07, 24.28], [4.15, 4.15, 24.46], [2.05, 2.08, 26.96], [-4.13, 4.14, 27.22], [4.0, 4.16, 29.03], [3.58, 4.17, 30.81], [1.85, 2.08, 31.07], [0.01, 4.14, 7.41], [-2.06, 2.07, 7.79], [-2.07, 2.07, 9.6], [-2.08, 2.08, 11.42], [-0.0, 4.14, 11.56], [-2.07, 2.07, 13.99], [0.0, 4.15, 14.17], [0.0, 4.15, 16.0], [0.0, 4.15, 17.82], [2.07, 6.22, 18.0], [0.0, 4.15, 20.45], [2.07, 6.22, 20.63], [-2.07, 2.07, 22.46], [-2.07, 2.07, 24.28], [0.0, 4.15, 24.46], [2.05, 6.22, 26.86], [0.1, 4.16, 26.96], [-0.14, 4.15, 28.75], [-0.49, 4.2, 30.49], [1.88, 6.23, 30.63], [1.79, 4.47, 48.59], [-0.33, 4.41, 48.61], [1.63, 6.38, 48.53], [-0.56, 2.12, 48.56], [-2.37, 2.39, 46.72], [1.58, 4.26, 46.67], [-0.44, 2.25, 46.66], [1.5, 2.11, 46.62], [-0.33, 2.35, 44.75], [1.62, 6.37, 44.71], [-0.46, 4.3, 44.72], [1.48, 4.17, 44.68], [-0.34, 4.41, 42.81], [-0.47, 2.21, 42.78], [1.6, 4.28, 42.78], [3.54, 4.16, 42.74], [1.72, 4.4, 40.88], [-0.48, 4.27, 40.84], [1.59, 6.34, 40.84], [-0.62, 2.07, 40.81], [1.71, 6.46, 38.94], [1.58, 4.26, 38.9], [-0.5, 2.19, 38.91], [1.44, 2.06, 38.87], [-0.38, 2.3, 37.01], [1.51, 6.27, 37.03], [-0.51, 4.25, 36.97], [1.44, 4.12, 36.93], [-0.4, 4.35, 35.08], [-0.68, 2.2, 35.07], [1.55, 4.22, 35.01], [3.49, 4.11, 34.9], [1.63, 4.36, 33.1], [-0.39, 4.11, 32.67], [1.54, 6.33, 33.22], [-0.69, 2.01, 33.04], [-0.29, 6.54, 48.59], [1.74, 2.33, 48.61], [3.7, 4.31, 48.53], [-2.64, 4.19, 48.56], [-0.29, 0.32, 46.72], [-0.49, 6.33, 46.67], [-2.51, 4.32, 46.66], [-0.57, 4.18, 46.62], [-2.4, 4.42, 44.75], [3.69, 4.3, 44.71], [1.61, 2.22, 44.72], [-0.59, 6.24, 44.68], [1.73, 2.34, 42.81], [-2.54, 4.28, 42.78], [-0.47, 6.36, 42.78], [1.47, 6.23, 42.74], [-0.35, 6.47, 40.88], [1.59, 2.2, 40.84], [3.66, 4.27, 40.84], [-2.69, 4.14, 40.81], [3.78, 4.38, 38.94], [-0.5, 6.33, 38.9], [-2.57, 4.26, 38.91], [-0.63, 4.13, 38.87], [-2.45, 4.38, 37.01], [3.64, 4.25, 36.93], [1.57, 2.18, 36.98], [-0.64, 6.19, 36.93], [1.7, 2.3, 35.11], [-2.52, 4.11, 35.06], [-0.54, 6.3, 35.01], [1.4, 6.15, 35.03], [-0.39, 6.4, 33.11], [1.05, 1.7, 33.59], [3.6, 4.19, 32.9], [-2.76, 4.07, 33.04]], "largest_force_eV_per_A": 0.04}, "notes_on_the_results": {"warnings": ["Alone, the slab of Ba₂ZnN₂ carries a field, by which its bare levels were moved 0.12 eV.", "Alone, the slab of Ba₂ZnN₂ has states deep in its gap, as a face that isn't fully reconstructed does. Its bare levels, the dipole and the work may therefore be far from a real surface's, and so may the line-up where the crystals hardly bond."]}, "run_times": ["structure search with the learned potential PET-MAD and D3 (112 atoms): 311 s on 16 vCPUs (AMD EPYC).", "r²SCAN+rVV10 potentials and edges of a bulk crystal in our DFT code, 2 runs (4 to 5 atoms): 5 to 6 s each on 16 vCPUs (AMD EPYC).", "HSE06 band edges of a bulk crystal in our DFT code, 2 runs (4 to 5 atoms): 6 to 9 s each on 16 vCPUs (AMD EPYC, Intel Xeon).", "r²SCAN+rVV10 relaxation of a slab in our DFT code, 2 runs (40 to 112 atoms): 418 to 2,494 s each on 16 vCPUs (Intel Xeon).", "r²SCAN+rVV10 single point of a slab in our DFT code, 2 runs (40 to 112 atoms): 137 to 968 s each on 16 vCPUs (Intel Xeon).", "r²SCAN+rVV10 relaxation of a slab in our DFT code (72 atoms): 76 s on 16 vCPUs (Intel Xeon).", "r²SCAN+rVV10 single point of a slab in our DFT code (72 atoms): 31 s on 16 vCPUs (Intel Xeon)."]}